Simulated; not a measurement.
{"property": "local vibrational modes of a defect", "host": "silicon", "formula": "Si", "defect": "Te on a site of Si paired with an interstitial Cl", "symbol": "Te_Si–Cl_i", "charge": "+1", "space_group_of_the_host": "Fd-3m", "series": ["Local modes of an interstitial Cl paired with another defect, in silicon", "Local modes of Te_Si–Cl_i in silicon, by charge", "Local modes of Te_Si–Cl_i(+1) across hosts"], "method": "Every value is calculated by DFT, and not measured, in the plane-wave PAW program VASP 6.6.1, and is in the meta-GGA r²SCAN unless it's under another method's name. The cell has 216 sites, on the lattice of r²SCAN in our DFT code, with one mean-value k-point, a cutoff of 500 eV and the PAW files Cl_GW, Si and Te_GW. Its charge has a uniform background, and its forces no correction for that. Each run began with a rough one in PBEsol, from neutral atoms, whose mismatch in charge can set off a BRMIX warning there. The form and spin that it starts from were the lowest at this charge in HSE06, in a search of many sites, shapes and spins in our DFT code, on an earlier build, in which this charge is stable for some Fermi levels. That leaves out states whose carrier spreads into the host's bands. Such a search misses a lower form in about 4% of cases. r²SCAN relaxed that start, and moved the light atom (Cl#1) by ±0.02 Å along three axes. The other force constants began as the perfect supercell's in r²SCAN, with guessed springs for new bonds. Those that a local mode needs were then calculated, by further moves along it, until at least 95% of it lay along calculated moves. That analysis is by our own code. To compare methods, the GGAs PBEsol and RPBE were each set to relax the defect in that cell, and to move it there along the highest of those modes, up to three (only the highest of a degenerate set), allowing for a small change in their shape. All keep that one lattice. Each method's own would change its values. There is no dispersion term, spin–orbit coupling, temperature or zero-point expansion of the lattice.", "lab_check": "For modes of heavier atoms, r²SCAN passed a check against 45 measured lines in semiconductors, with none in an oxide. It found no mode for one. Its harmonic values of the rest were 2.0% off on average and 9% at worst, and its changes between defects in one host were 8% off, with the right sign in 269 of the 270 that were over 3%. HSE06 was about 2% off, and PBEsol and RPBE 3 to 4% too low. Over both H and heavier atoms, 45 isotope shifts were 4.6% off. Most of the measured lines were read in abstracts, reviews and tables, and no mode in a gap of the host's bands was among them.", "known_error": "In four defects in silicon, a 2×2×2 k-mesh changed the local modes in this cell by at most 1.3%. But it changed the two of H beside Pt by 6% and 25%, and H beside Ag didn't converge on it, so a defect with a deep level and a soft bond can be much further off. Harder PAW files at 950 eV changed 115 defects' modes by 0.5% on average and 7% at most. Moving every atom changed three defects' by at most 0.2%. A mode near a band's edge can count as local in one cell and not in another, and one can be missed if it's weakly localised, above all in a gap, or if it lies mostly on a displaced neighbour. Under 1,000 cm⁻¹ HSE06's values, which come from its forces, are now and then rough. ", "definitions": "A local mode here lies outside the perfect crystal's phonon bands (over 1% above their top, or in a gap and 2.5% clear of them), and has at least 30% of its kinetic energy on the light atoms and their neighbours. The defect's other atoms may have modes of their own, which are given apart, and only where they were calculated and lie over 2% above the bands. The point group is that of the atoms within about 3 Å of the defect, to 0.05 Å. Modes that it makes degenerate are given as one, at their mean, since the cell's shape and its k-points can split them, and can lower the point group too. Wavenumbers are harmonic unless they're called anharmonic, and are for each element's commonest isotope. Whether a mode shows in infrared absorption or Raman scattering isn't calculated. A light atom's force constants and own wavenumbers are with every other atom held, along its three principal axes, and aren't lines of a spectrum. Its quartiles are those of the wavenumbers among which its kinetic energy along that axis is shared once all atoms move. Inside the host's bands these are rough, since they rest mostly on the perfect crystal's force constants, and are no sharp lines. A small v is a vacancy.", "notes": ["In a cell of 64 sites with one k-point its structure, its electrons or its highest mode changed, so the methods aren't compared there, and HSE06 wasn't run.", "Its values may then still depend on the cell's size and the k-points."], "structure_in_r²SCAN": {"shape": "One Cl lies between the sites, with 1 Si at 2.07 Å and 1 Te at 2.72 Å. One Te lies between the sites, with 6 Si at 2.54 to 3.04 Å and 1 Cl at 2.72 Å. A 4-fold site of Si is empty, 1.34 Å from the Cl and 1.47 Å from the Te. Those two atoms are 2.72 Å apart.", "point_group": "C1, but within 0.15 Å of Cs", "atoms_Å": {"Cl#1": "0.000 0.000 0.000", "Si#2": "-0.818 -0.924 -1.665", "Te#3": "1.872 1.760 0.901", "Si#4": "-1.961 -2.070 0.024"}, "largest_force_left_eV/Å": 0.01}, "electrons_in_r²SCAN": {"net_spin_μB": 0, "least_gap_within_one_spin_at_the_k_point_eV": 1.04, "energies_of_other_net_spins_above_it_unrelaxed_eV": {"2 μB": 1.03}}, "top_of_the_host's_phonon_bands_in_r²SCAN": "519 cm⁻¹, from the force constants of a perfect cell of 216 sites.", "local_modes": [{"r²SCAN_wavenumber_cm⁻¹": 544, "degeneracy": 1, "lies": "5% above the host's phonon bands", "motion": "It mainly stretches Si#2–Cl#1.", "shares_of_its_kinetic_energy": {"Si#2": 0.38, "Cl#1": 0.29, "Si#4": 0.14}, "moves_for_a_longest_of_1": {"Cl#1": "0.37 0.40 0.56", "Si#2": "-0.06 -0.16 -0.98", "Si#4": "-0.42 -0.41 -0.10"}, "changes_of_bonds_with_those_moves": {"Cl#1–Si#2": 1.66, "Cl#1–Te#3": -0.71}, "direction_of_Cl#1's_move": "11° from a ⟨111⟩ direction", "isotopes_in_r²SCAN": [{"change": "³⁷Cl in place of ³⁵Cl at Cl#1", "wavenumber_cm⁻¹": 540, "shift_cm⁻¹": -3.9}, {"change": "³⁰Si in place of ²⁸Si at Si#2", "wavenumber_cm⁻¹": 537, "shift_cm⁻¹": -6.3}], "by_method_cm⁻¹": {"r²SCAN": 544, "PBEsol": 521, "RPBE": 527}, "methods'_range_as_%_of_their_mean": 4.2}], "light_atoms_in_r²SCAN": [{"atom": "Cl#1", "neighbours_Å": {"Si#2": 2.072, "Te#3": 2.723}, "angle_between_them_°": 146, "principal_axes": [{"axis": "-0.50 -0.53 -0.68", "force_constant_eV/Å²": 21.8, "own_wavenumber_cm⁻¹": 412, "quartiles_cm⁻¹": [240, 460, 540]}, {"axis": "-0.56 -0.41 0.73", "force_constant_eV/Å²": 2.62, "own_wavenumber_cm⁻¹": 143, "quartiles_cm⁻¹": [70, 100, 170]}, {"axis": "-0.66 0.74 -0.09", "force_constant_eV/Å²": 0.4, "own_wavenumber_cm⁻¹": 56, "quartiles_cm⁻¹": [10, 10, 10]}]}], "bonds_by_method_Å": {"Cl#1–Si#2": {"r²SCAN": 2.072, "PBEsol": 2.102, "RPBE": 2.098}}, "host_crystal": {"primitive_cell_Å": ["0.0000 2.7221 -2.7221", "-2.7221 -2.7221 0.0000", "0.0000 2.7221 2.7221"], "supercell_matrices": {"216 sites": [[-3, -6, -3], [-3, 0, 3], [-3, 0, -3]]}}, "run_times": ["r²SCAN relaxation, force constants and local modes, in VASP, in the main cell (217 atoms): 1,905 s on 32 vCPUs (Intel Xeon).", "r²SCAN relaxation and displacements, in VASP, in the small cell (65 atoms): 908 s on 16 vCPUs (AMD EPYC).", "PBEsol relaxation and displacements, in VASP, in the main cell (217 atoms): 614 s on 32 vCPUs (AMD EPYC).", "RPBE relaxation and displacements, in VASP, in the main cell (217 atoms): 673 s on 32 vCPUs (Intel Xeon).", "r²SCAN single point at another spin, in VASP, in the main cell (217 atoms): 385 s on 32 vCPUs (AMD EPYC)."]}